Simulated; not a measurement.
{"material": "P6/mmm MgB₂(0001) on R-3c Al₂O₃(0001)", "family": "metals on semiconductors and insulators", "design": {"substrate": "Al2O3", "film": "MgB2", "fit": 1}, "method": "One abrupt interface between two stoichiometric slabs in vacuum, at 0 K, with the film strained to the substrate. Indices are on the axes of each space group's standard setting. Each crystal was relaxed beforehand in r²SCAN+rVV10 in VASP. The learned potential PET-MAD ranked its faces and endings, and with D3 chose the arrangement, and but for magnetic metals and some other magnets set the film's thinning and inner displacements and each slab's far face, which DFT holds as they are. r²SCAN+rVV10 in our DFT code (PAW, 480 eV, dipole correction) relaxed up to 6 Å on each side of the interface, and the same atoms of each slab alone, for up to three pairs of endings. The values are those of the pair with the highest work of separation less the cost of its two cuts, which is the potential's less what the bare slabs gain in DFT. Band edges are those of the unstrained bulk crystals in HSE06, plus any spin–orbit shift from r²SCAN in VASP, lined up by the atoms' potentials in each slab's middle, and followed to the interface along any field there.", "check_against_measurements": {"summary": "The barriers were compared with published measurements on 249 pairs, whatever face was measured and with a pair's two barriers related by its measured gap, and were 0.45 eV off for electrons and 0.53 for holes (root mean square), with the largest misses on wide gaps. Their differences between two substrates under one metal beat predicting none, though for electrons only narrowly without the gaps of over 5 eV, but those between two metals on one substrate didn't: they were 0.44 eV off against 0.38, though 70% of those measured at 0.2 eV or more had the right sign. The works were compared with those of 62 pairs, mostly from liquid drops on ceramics or glass and then raised by 28% (the median by which the solid metals' calculated surface energies exceed their liquids' measured surface tensions), and were 0.76 J/m² too high on average, most of all on nitrides, SiC and diamond, and their differences were worse than predicting none (1.04 against 0.54 J/m²). The dipole is unchecked. Where two metals' barriers were calculated to differ by 0.65 eV or more, the measured difference was typically a third of that, so a ranking of metals is the calculation's, and may not hold in real contacts. The 25 electron barriers that were calculated at 0.6 eV or less, with 1.5 eV or more for holes, were 0.5 eV too low on average. About a fifth of the library was added after this comparison: most of its magnets, ordered alloys and semimetals, every crystal of over 24 atoms, and those with Pr, Nd or a noble gas. Eleven electron barriers with those metals, seven of them Cr's, were then 0.77 eV off, or 0.43 without Cr on BN, which was 2.2 eV too low. Three more were stopped unfinished.", "properties": {"electron barrier": {"bar": "missed, with an error in a change of substrate of 0.63 eV, against a bar of 0.40 and 1.31 for predicting no change", "least_change_taken_as_resolved": "0.65 eV"}, "hole barrier": {"bar": "missed, with an error in a change of substrate of 0.80 eV, against a bar of 0.40 and 1.71 for predicting no change", "least_change_taken_as_resolved": "0.8 eV"}}, "failed": {"a barrier's change between two metals on one substrate": "an error of 0.44 eV, against a bar of 0.40 and 0.38 for predicting no change", "work of separation": "an error in a change of 1.04 J/m², against a bar of 0.45 and 0.54 for predicting no change"}}, "known_limit": "Against measurements of liquid metals on crystals with a gap, this method's works of separation did worse than predicting no change. They are those of ideal, clean faces, and can be many times the measured ones, above all on diamond, SiC and nitrides. Our DFT code often warns that a k-mesh, which is shifted off Γ, lacks the crystal's symmetry. For 107 bulk crystals with that warning, the HSE06 gaps were within 0.1 eV of VASP's. Its effect on the slabs is untested.", "warnings": ["Nothing tests how far the two crystals would react in time, or whether this interface could be grown. Other faces, endings or oxygen contents can give very different values."], "substrate": {"formula": "Al2O3", "space_group": "R-3c", "lattice_lengths_A": [4.749, 4.749, 12.952], "face": "(0001)", "cells_in_the_ending": 1, "outer_planes_before_relaxing": "Al, O₃ at 0.8 Å, Al at 1.7 Å, Al at 2.2 Å", "on_the_relaxed_bare_face": "each element's outermost atom lies at a depth of 0.0 Å for Al and 0.2 Å for O", "hse06_gap_eV": 8.2, "r2scan_rvv10_gap_without_spin_orbit_coupling_eV": 7.18, "spin_orbit_coupling_included": false, "bare_ionisation_energy_eV": 7.6, "bare_electron_affinity_eV": -0.6}, "film": {"formula": "MgB2", "space_group": "P6/mmm", "lattice_lengths_A": [3.068, 3.068, 3.491], "face": "(0001)", "cells_in_the_ending": 1, "outer_planes_before_relaxing": "B₂, Mg at 1.7 Å", "on_the_relaxed_bare_face": "each element's outermost atom lies at a depth of 0.0 Å for B and 1.8 Å for Mg", "note": "The lattice lengths are the unstrained crystal's, and the bare levels the strained film's.", "bare_work_function_eV": 5.87}, "fit": "7 cells of MgB₂(0001) on 3 of Al₂O₃(0001), with [1-540] along [10-10], in 58.6 Å² and 204 atoms; the film is strained by +1.4% and +1.4% in the plane and −0.2% along its normal", "values": {"electron_barrier_eV": 5.03, "hole_barrier_eV": 3.17, "work_of_separation_J_per_m2": 1.5, "shortest_distance_across_A": 1.39, "interface_dipole_eV": 1.44}, "standard_errors": {}, "definitions": {"electron_barrier_eV": "The substrate's conduction edge less the Fermi level.", "hole_barrier_eV": "The Fermi level less the substrate's valence edge.", "work_of_separation_J_per_m2": "The energy to part the interface into two relaxed slabs, with the film still strained.", "shortest_distance_across_A": "The shortest distance between an atom of the substrate and one of the film.", "interface_dipole_eV": "How far joining raises the film's levels against the substrate's, from where a common vacuum level puts them."}, "search": ["the learned potential PET-MAD, with D3's dispersion, relaxed 32 placings of 2 pairs of endings, and has a work of separation of 1.57 J/m² for this one", "Al₂O₃ ends, before relaxing and in one cell of its face, in Al, O₃ at 0.8 Å, Al at 1.7 Å, Al at 2.2 Å", "MgB₂ ends, before relaxing and in one cell of its face, in B₂, Mg at 1.7 Å"], "other_endings": ["in the same DFT with MgB₂ ending in Mg, B₂ at 1.7 Å, which ranks 0.55 J/m² behind: electron barrier 5.19 eV, hole barrier 3.01 eV, dipole −0.29 eV and work of separation 1.03 J/m², with a bare work function of 4.30 eV for MgB₂ and Mg–O nearest across (its joined cell's furthest atom, of Mg, moved 1.71 Å; less sure, for a rearranged joined cell and the start of a reaction or of mixing)"], "bonding": "shortest distance across 1.39 Å (B–O, the film's atom first); contacts within 1.17 times their covalent radii and 0.7 Å of both atoms' shortest: B–O 3.4 per nm² at 1.39–1.40 Å, B–Al 8.5 per nm² at 2.26–2.36 Å", "structure": {"cell_A": [[0.0, 8.226, 0.0], [-7.124, -4.113, 0.0], [0.0, 0.0, 43.2]], "symbols": "Al O O O Al Al O O O Al Al O O O Al Al O O O Al Al O O O Al Al O O O Al Al O O O Al Al O O O Al Al O O O Al Al O O O Al Al O O O Al Al O O O Al Al O O O Al Al O O O Al Al O O O Al Al O O O Al Al O O O Al Al O O O Al Al O O O Al Al O O O Al Al O O O Al Al O O O Al Al O O O Al Al O O O Al Mg B B Mg B B Mg B B Mg B B Mg B B Mg B B Mg B B Mg B B Mg B B Mg B B Mg B B Mg B B Mg B B Mg B B Mg B B Mg B B Mg B B Mg B B Mg B B Mg B B Mg B B Mg B B Mg B B Mg B B Mg B B Mg B B Mg B B Mg B B", "substrate_atoms": 120, "positions_from_the_learned_potential_A": [[-4.75, 2.74, 6.62], [-3.95, 1.27, 6.82], [-3.87, 4.17, 6.82], [-1.68, 2.78, 6.81], [-2.37, 1.37, 7.7], [-7.12, 4.11, 7.96], [-3.11, 0.09, 8.96], [-0.9, 1.37, 8.96], [-3.11, 2.65, 8.96], [-4.75, 2.74, 9.84], [-2.37, 1.37, 10.29], [-4.02, 4.0, 11.14], [-6.2, 2.74, 11.14], [-4.02, 1.48, 11.14], [-2.37, 4.11, 11.98], [-4.75, 2.74, 12.46], [-3.1, 2.85, 13.3], [-5.67, 4.11, 13.3], [-0.73, 1.26, 13.3], [-2.37, 1.37, 14.14], [-4.75, 0.0, 14.62], [-1.65, 2.63, 15.46], [-3.83, 1.37, 15.46], [-1.65, 0.11, 15.46], [-4.75, 2.74, 16.29], [-2.37, 1.37, 16.78], [-5.48, 1.48, 17.62], [-3.29, 2.74, 17.62], [-5.48, 4.0, 17.62], [-2.38, 4.12, 18.46], [-4.77, 2.76, 18.99], [-3.94, 1.29, 19.91], [-3.85, 4.09, 19.85], [-1.67, 2.89, 19.74], [-2.24, 1.39, 20.43], [-4.82, -0.0, 21.15], [-3.42, -0.09, 22.52], [-1.08, 1.34, 21.78], [-3.25, 2.91, 22.54], [-5.12, 2.85, 22.71], [-7.12, -1.37, 6.62], [-6.32, -2.84, 6.82], [-6.25, 0.06, 6.82], [-4.05, -1.33, 6.81], [-4.75, 5.48, 7.7], [-2.37, 4.11, 7.96], [-5.49, 4.2, 8.96], [-3.27, 5.48, 8.96], [-5.49, -1.46, 8.96], [-7.12, -1.37, 9.84], [-4.75, -2.74, 10.29], [-6.4, -0.11, 11.14], [-1.45, 2.74, 11.14], [-6.4, -2.63, 11.14], [-4.75, -0.0, 11.98], [-7.12, -1.37, 12.46], [-5.48, -1.26, 13.3], [-0.92, 4.11, 13.3], [-3.1, 5.37, 13.3], [-4.75, 5.48, 14.14], [-7.12, 4.11, 14.62], [-4.02, -1.48, 15.46], [-6.2, -2.74, 15.46], [-4.02, 4.22, 15.46], [-0.0, 2.74, 16.29], [-4.75, 5.48, 16.78], [-0.73, 1.48, 17.62], [-5.67, -1.37, 17.62], [-0.73, 4.0, 17.62], [-4.76, -0.01, 18.48], [-7.09, -1.34, 18.94], [-6.42, -2.84, 19.74], [-6.2, 0.06, 19.75], [-4.01, -1.22, 19.85], [-4.82, -2.71, 20.85], [-0.06, 0.02, 21.03], [-5.65, 4.26, 21.88], [-3.28, 5.51, 21.89], [-5.64, -1.41, 21.87], [-0.15, 2.68, 22.53], [-2.37, -1.37, 6.62], [-1.57, 5.38, 6.82], [-1.5, 0.06, 6.82], [-6.43, 2.78, 6.81], [-7.12, 1.37, 7.7], [-4.75, -0.0, 7.96], [-0.74, 4.2, 8.96], [-5.65, 1.37, 8.96], [-0.74, 6.76, 8.96], [-2.37, 6.85, 9.84], [-0.0, 5.48, 10.29], [-1.65, -0.11, 11.14], [-3.83, -1.37, 11.14], [-1.65, 5.6, 11.14], [-0.0, 8.23, 11.98], [-2.37, 6.85, 12.46], [-0.73, 6.97, 13.3], [-3.29, -0.0, 13.3], [-5.48, 1.26, 13.3], [-0.0, 5.48, 14.14], [-2.37, 4.11, 14.62], [-6.4, 2.63, 15.46], [-1.45, 5.48, 15.46], [-6.4, 0.11, 15.46], [-2.37, 6.85, 16.29], [-7.12, 1.37, 16.78], [-3.1, 5.6, 17.62], [-0.92, 6.85, 17.62], [-3.1, -0.11, 17.62], [-7.11, 4.1, 18.44], [-2.4, 6.82, 18.94], [-1.65, 5.37, 19.75], [-1.49, -0.02, 19.7], [-6.42, 2.84, 19.75], [-0.02, 5.49, 20.78], [-2.42, 4.2, 21.07], [-0.84, 4.17, 21.88], [-5.63, 1.4, 21.89], [-0.76, 6.82, 21.84], [-2.25, 6.67, 22.67], [-2.77, 4.23, 36.58], [-1.42, 3.05, 34.95], [-3.11, 2.47, 34.95], [-2.77, 4.23, 33.22], [-1.42, 3.05, 31.53], [-3.11, 2.47, 31.53], [-2.77, 4.23, 29.79], [-1.41, 3.05, 28.08], [-3.11, 2.46, 28.04], [-2.76, 4.23, 26.39], [-1.34, 3.12, 24.57], [-2.98, 3.13, 23.89], [-4.81, 1.88, 36.58], [-3.45, 0.7, 34.95], [-5.15, 0.12, 34.95], [-4.81, 1.88, 33.22], [-3.45, 0.7, 31.53], [-5.15, 0.12, 31.53], [-4.81, 1.88, 29.79], [-3.45, 0.7, 28.04], [-5.15, 0.12, 28.07], [-4.83, 1.89, 26.38], [-3.61, -0.01, 23.91], [-5.22, 0.05, 24.6], [-1.76, 1.29, 36.58], [-0.4, 0.12, 34.95], [-2.1, -0.47, 34.95], [-1.76, 1.29, 33.22], [-0.4, 0.12, 31.53], [-2.1, -0.47, 31.53], [-1.76, 1.29, 29.79], [-0.4, 0.12, 28.08], [-2.1, -0.47, 28.09], [-1.75, 1.31, 26.33], [-0.45, 0.13, 24.67], [-2.06, -0.57, 24.7], [-6.85, -0.47, 36.58], [-5.49, -1.65, 34.95], [-0.06, 1.88, 34.95], [-6.85, -0.47, 33.22], [-5.49, -1.65, 31.53], [-0.06, 1.88, 31.53], [-6.84, -0.47, 29.79], [-5.49, -1.65, 28.09], [-0.06, 1.88, 28.09], [-6.85, -0.49, 26.35], [-5.5, -1.66, 24.66], [-0.12, 1.89, 24.66], [-3.79, -1.06, 36.58], [-2.43, 5.99, 34.95], [-4.13, 5.4, 34.95], [-3.79, -1.06, 33.22], [-2.43, 5.99, 31.53], [-4.13, 5.4, 31.53], [-3.79, -1.06, 29.79], [-2.43, 5.99, 28.11], [-4.13, 5.4, 28.1], [-3.79, -1.07, 26.38], [-2.42, 5.99, 24.79], [-4.12, 5.39, 24.71], [-0.74, 6.58, 36.58], [-6.51, 1.29, 34.95], [-1.08, 4.82, 34.95], [-0.74, 6.58, 33.22], [-6.5, 1.29, 31.53], [-1.08, 4.82, 31.53], [-0.74, 6.58, 29.79], [-6.5, 1.29, 28.09], [-1.08, 4.82, 28.09], [-0.73, 6.59, 26.39], [-6.43, 1.31, 24.66], [-1.04, 4.84, 24.67], [-5.83, 4.82, 36.58], [-4.47, 3.64, 34.95], [-6.17, 3.05, 34.95], [-5.83, 4.82, 33.22], [-4.47, 3.64, 31.53], [-6.17, 3.05, 31.53], [-5.83, 4.82, 29.79], [-4.47, 3.64, 28.09], [-6.16, 3.05, 28.1], [-5.84, 4.82, 26.37], [-4.52, 3.71, 24.71], [-6.11, 3.05, 24.73]], "relaxed_positions_A": [[-4.75, 2.74, 6.62], [-3.95, 1.27, 6.82], [-3.87, 4.17, 6.82], [-1.68, 2.78, 6.81], [-2.37, 1.37, 7.7], [-7.12, 4.11, 7.96], [-3.11, 0.09, 8.96], [-0.9, 1.37, 8.96], [-3.11, 2.65, 8.96], [-4.75, 2.74, 9.84], [-2.37, 1.37, 10.29], [-4.02, 4.0, 11.14], [-6.2, 2.74, 11.14], [-4.02, 1.48, 11.14], [-2.37, 4.11, 11.98], [-4.75, 2.74, 12.46], [-3.1, 2.85, 13.3], [-5.67, 4.11, 13.3], [-0.73, 1.26, 13.3], [-2.37, 1.37, 14.14], [-4.75, 0.0, 14.62], [-1.65, 2.63, 15.46], [-3.83, 1.37, 15.46], [-1.65, 0.11, 15.46], [-4.75, 2.74, 16.29], [-2.37, 1.37, 16.78], [-5.48, 1.48, 17.62], [-3.29, 2.74, 17.62], [-5.48, 4.0, 17.62], [-2.37, 4.12, 18.44], [-4.78, 2.75, 18.97], [-3.95, 1.29, 19.9], [-3.86, 4.08, 19.86], [-1.68, 2.88, 19.74], [-2.25, 1.38, 20.43], [-4.83, -0.01, 21.12], [-3.42, -0.08, 22.48], [-1.08, 1.33, 21.79], [-3.27, 2.89, 22.58], [-5.13, 2.81, 22.71], [-7.12, -1.37, 6.62], [-6.32, -2.84, 6.82], [-6.25, 0.06, 6.82], [-4.05, -1.33, 6.81], [-4.75, 5.48, 7.7], [-2.37, 4.11, 7.96], [-5.49, 4.2, 8.96], [-3.27, 5.48, 8.96], [-5.49, -1.46, 8.96], [-7.12, -1.37, 9.84], [-4.75, -2.74, 10.29], [-6.4, -0.11, 11.14], [-1.45, 2.74, 11.14], [-6.4, -2.63, 11.14], [-4.75, 0.0, 11.98], [-7.12, -1.37, 12.46], [-5.48, -1.26, 13.3], [-0.92, 4.11, 13.3], [-3.1, 5.37, 13.3], [-4.75, 5.48, 14.14], [-7.12, 4.11, 14.62], [-4.02, -1.48, 15.46], [-6.2, -2.74, 15.46], [-4.02, 4.22, 15.46], [0.0, 2.74, 16.29], [-4.75, 5.48, 16.78], [-0.73, 1.48, 17.62], [-5.67, -1.37, 17.62], [-0.73, 4.0, 17.62], [-4.76, -0.01, 18.46], [-7.09, -1.35, 18.93], [-6.42, -2.85, 19.75], [-6.2, 0.04, 19.75], [-4.01, -1.23, 19.85], [-4.82, -2.73, 20.85], [-0.06, -0.0, 21.03], [-5.65, 4.23, 21.91], [-3.28, 5.48, 21.91], [-5.63, -1.42, 21.88], [-0.14, 2.66, 22.5], [-2.37, -1.37, 6.62], [-1.57, 5.38, 6.82], [-1.5, 0.06, 6.82], [-6.43, 2.78, 6.81], [-7.12, 1.37, 7.7], [-4.75, -0.0, 7.96], [-0.74, 4.2, 8.96], [-5.65, 1.37, 8.96], [-0.74, 6.76, 8.96], [-2.37, 6.85, 9.84], [-0.0, 5.48, 10.29], [-1.65, -0.11, 11.14], [-3.83, -1.37, 11.14], [-1.65, 5.6, 11.14], [0.0, 8.23, 11.98], [-2.37, 6.85, 12.46], [-0.73, 6.97, 13.3], [-3.29, 0.0, 13.3], [-5.48, 1.26, 13.3], [0.0, 5.48, 14.14], [-2.37, 4.11, 14.62], [-6.4, 2.63, 15.46], [-1.45, 5.48, 15.46], [-6.4, 0.11, 15.46], [-2.37, 6.85, 16.29], [-7.12, 1.37, 16.78], [-3.1, 5.6, 17.62], [-0.92, 6.85, 17.62], [-3.1, -0.11, 17.62], [-7.11, 4.1, 18.43], [-2.4, 6.82, 18.93], [-1.65, 5.37, 19.75], [-1.49, -0.03, 19.71], [-6.43, 2.84, 19.75], [-0.02, 5.48, 20.77], [-2.41, 4.19, 21.05], [-0.84, 4.15, 21.87], [-5.63, 1.38, 21.89], [-0.77, 6.81, 21.86], [-2.28, 6.67, 22.65], [-2.73, 4.32, 36.74], [-1.38, 3.15, 35.12], [-3.07, 2.56, 35.11], [-2.73, 4.33, 33.38], [-1.38, 3.15, 31.69], [-3.07, 2.56, 31.69], [-2.73, 4.32, 29.95], [-1.4, 3.17, 28.17], [-3.04, 2.55, 28.13], [-2.71, 4.33, 26.45], [-1.32, 3.22, 24.6], [-2.98, 3.19, 23.91], [-4.77, 1.97, 36.74], [-3.41, 0.8, 35.12], [-5.11, 0.21, 35.11], [-4.77, 1.98, 33.38], [-3.41, 0.8, 31.69], [-5.11, 0.21, 31.69], [-4.77, 1.97, 29.95], [-3.43, 0.81, 28.14], [-5.09, 0.19, 28.18], [-4.8, 1.97, 26.45], [-3.58, 0.07, 23.85], [-5.18, 0.14, 24.63], [-1.72, 1.39, 36.74], [-0.36, 0.21, 35.12], [-2.05, -0.38, 35.11], [-1.72, 1.39, 33.38], [-0.36, 0.21, 31.69], [-2.05, -0.38, 31.69], [-1.71, 1.39, 29.95], [-0.39, 0.24, 28.19], [-2.03, -0.39, 28.19], [-1.69, 1.41, 26.4], [-0.4, 0.26, 24.68], [-2.01, -0.47, 24.71], [-6.8, -0.38, 36.74], [-5.45, -1.55, 35.12], [-0.02, 1.97, 35.11], [-6.8, -0.37, 33.38], [-5.45, -1.55, 31.69], [-0.02, 1.97, 31.69], [-6.8, -0.38, 29.95], [-5.48, -1.53, 28.19], [0.0, 1.96, 28.19], [-6.8, -0.39, 26.39], [-5.4, -1.56, 24.72], [-0.07, 2.0, 24.67], [-3.75, -0.96, 36.74], [-2.39, 6.09, 35.12], [-4.09, 5.5, 35.11], [-3.75, -0.96, 33.38], [-2.39, 6.09, 31.69], [-4.09, 5.5, 31.69], [-3.75, -0.96, 29.95], [-2.42, 6.1, 28.21], [-4.06, 5.48, 28.2], [-3.75, -0.97, 26.46], [-2.39, 6.1, 24.84], [-4.06, 5.47, 24.81], [-0.7, 6.68, 36.74], [-6.46, 1.39, 35.12], [-1.04, 4.91, 35.11], [-0.7, 6.68, 33.38], [-6.46, 1.39, 31.69], [-1.04, 4.91, 31.69], [-0.7, 6.67, 29.95], [-6.49, 1.4, 28.2], [-1.01, 4.9, 28.2], [-0.69, 6.68, 26.44], [-6.4, 1.4, 24.66], [-1.04, 4.93, 24.72], [-5.79, 4.91, 36.74], [-4.43, 3.74, 35.12], [-6.12, 3.15, 35.11], [-5.79, 4.91, 33.38], [-4.43, 3.74, 31.69], [-6.12, 3.15, 31.69], [-5.79, 4.91, 29.95], [-4.46, 3.75, 28.19], [-6.09, 3.13, 28.2], [-5.79, 4.9, 26.42], [-4.47, 3.82, 24.74], [-6.09, 3.12, 24.76]], "largest_force_eV_per_A": 0.078}, "run_times": ["structure search with the learned potential PET-MAD and D3 (204 atoms): 417 s on 16 vCPUs (Intel Xeon).", "r²SCAN+rVV10 potentials and edges of a bulk crystal in our DFT code (10 atoms): 8 s on 16 vCPUs (AMD EPYC).", "HSE06 band edges of a bulk crystal in our DFT code (10 atoms): 20 s on 16 vCPUs (Intel Xeon).", "r²SCAN+rVV10 relaxation of a slab in our DFT code, 5 runs (84 to 204 atoms): 61 to 353 s each on 16 vCPUs (Intel Xeon).", "r²SCAN+rVV10 single point of a slab in our DFT code, 5 runs (84 to 204 atoms): 106 to 463 s each on 16 vCPUs (AMD EPYC, Intel Xeon)."]}